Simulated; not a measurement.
{"series": "Ir clusters on Ir(111)", "what_changes": "the number of atoms", "about": "These values are gathered from the members' own records, and the series may have further members that aren't given here. A pair of members is compared in the methods that have both. The methods disagree on it if two put it in opposite orders, each by more than any stated margin, and it's otherwise too close to tell if one is within that margin. Signs are counted likewise. A percentage is null where the mean size is within the margin. Agreement between methods doesn't show that they're right.", "quantities": [{"quantity": "heaped less flat, for the whole cluster (positive if flat is lower), in eV", "methods_and_checks": ["Slab DFT in our DFT code, on the lowest flat and heaped clusters that a search with learned potentials and DFT found. Each semilocal method relaxed those, and any hybrid's or VASP's values are single points. A positive binding is a gain. One that breaks or much stretches a bond of the slab counts as reacted, and is used only where no other was found, or where most clusters react. A cluster is heaped if an atom sits on top of others, or stands over 1.2 Å above one and clearly further from the slab, so an upright one counts. Any other is called flat, and can be tilted, puckered or even three-dimensional. Either may be a saddle. This method missed our own marks against measurements. In r²SCAN+rVV10, dimers' binding on metals had a median error of 47% (0.09 eV; always guessing the measured median gives 34%), too strong in 6 of 14, with the right sign in 10 of 11 changes over 0.1 eV. Lone atoms' binding, nearly all on metals, had a median error of 26% (0.53 eV; always guessing the measured median gives 15%), too strong in 21 of 26, with the right sign in 48 of 62 changes over 0.1 eV. Whether the flat cluster of six is the lower gave the observed wetting in 50 of 59 pairs, and wrongly said 'wets' in 9 and 'does not wet' in 0, while guessing that metals alone are wetted gets 50. No nitride, silica or passivated face was among these. The search can miss a form's lowest cluster, and the slab, its mesh or a sheet's cell can be too small. A search of twice the effort from another seed, on 25 random pairs whose surface mostly stays intact, ended over 0.1 eV lower for 8 of 129 structures and as much higher for 1 (by at most 1.2 eV, or 11% of that one's binding against free atoms). It found 6 forms that the first hadn't, and missed 3. With a denser mesh (and a metal one layer thicker) or a wider sheet, the binding per atom of 12 clusters of four against free atoms moved by at most 0.09 eV (2%). Heaped less flat moved by at most 0.11 eV (10% of its mean size), but for one case whose new search missed the lowest heap, by 2.0 eV."], "members": [{"member": "2 atoms", "r²SCAN+rVV10": 2.28, "RPBE": 1.8, "PBEsol": 2.42}, {"member": "3 atoms", "r²SCAN+rVV10": 1.42, "RPBE": 1.14, "PBEsol": 1.48}, {"member": "4 atoms", "note": "Its own record lists doubts.", "r²SCAN+rVV10": 0.63, "RPBE": 0.17, "PBEsol": 0.44}, {"member": "5 atoms", "note": "Its own record lists doubts.", "r²SCAN+rVV10": 0.75, "RPBE": 0.47, "PBEsol": 0.7}, {"member": "6 atoms", "note": "Its own record lists doubts.", "r²SCAN+rVV10": 1.01, "RPBE": 0.91, "PBEsol": 1.07}], "agreement": {"margin": 0.05, "all methods": {"on_each_member's_sign": {"agree": 5, "disagree": 0}, "on_each_pair's_order": {"agree": 10, "disagree": 0}}, "RPBE against r²SCAN+rVV10": {"on_each_member's_sign": {"agree": 5, "disagree": 0}, "on_each_pair's_order": {"agree": 10, "disagree": 0}, "mean_difference": -0.32, "mean_absolute_difference_as_percent_of_the_mean_size": 26.3, "mean_absolute_difference_in_changes_between_members_as_percent_of_their_mean_size": 23.7}, "PBEsol against r²SCAN+rVV10": {"on_each_member's_sign": {"agree": 5, "disagree": 0}, "on_each_pair's_order": {"agree": 10, "disagree": 0}, "mean_difference": 0.004, "mean_absolute_difference_as_percent_of_the_mean_size": 8.2, "mean_absolute_difference_in_changes_between_members_as_percent_of_their_mean_size": 19.4}}}, {"quantity": "binding of the last atom, against a lone adatom, in eV", "methods_and_checks": ["Slab DFT in our DFT code, on the lowest flat and heaped clusters that a search with learned potentials and DFT found. Each semilocal method relaxed those, and any hybrid's or VASP's values are single points. A positive binding is a gain. One that breaks or much stretches a bond of the slab counts as reacted, and is used only where no other was found, or where most clusters react. A cluster is heaped if an atom sits on top of others, or stands over 1.2 Å above one and clearly further from the slab, so an upright one counts. Any other is called flat, and can be tilted, puckered or even three-dimensional. Either may be a saddle. This method missed our own marks against measurements. In r²SCAN+rVV10, dimers' binding on metals had a median error of 47% (0.09 eV; always guessing the measured median gives 34%), too strong in 6 of 14, with the right sign in 10 of 11 changes over 0.1 eV. Lone atoms' binding, nearly all on metals, had a median error of 26% (0.53 eV; always guessing the measured median gives 15%), too strong in 21 of 26, with the right sign in 48 of 62 changes over 0.1 eV. Whether the flat cluster of six is the lower gave the observed wetting in 50 of 59 pairs, and wrongly said 'wets' in 9 and 'does not wet' in 0, while guessing that metals alone are wetted gets 50. No nitride, silica or passivated face was among these. The search can miss a form's lowest cluster, and the slab, its mesh or a sheet's cell can be too small. A search of twice the effort from another seed, on 25 random pairs whose surface mostly stays intact, ended over 0.1 eV lower for 8 of 129 structures and as much higher for 1 (by at most 1.2 eV, or 11% of that one's binding against free atoms). It found 6 forms that the first hadn't, and missed 3. With a denser mesh (and a metal one layer thicker) or a wider sheet, the binding per atom of 12 clusters of four against free atoms moved by at most 0.09 eV (2%). Heaped less flat moved by at most 0.11 eV (10% of its mean size), but for one case whose new search missed the lowest heap, by 2.0 eV."], "members": [{"member": "2 atoms", "r²SCAN+rVV10": 0.76, "RPBE": 0.67, "PBEsol": 0.86}, {"member": "3 atoms", "r²SCAN+rVV10": 1.19, "RPBE": 1.06, "PBEsol": 1.22}, {"member": "4 atoms", "note": "Its own record lists doubts.", "r²SCAN+rVV10": 1.0, "RPBE": 0.62, "PBEsol": 1.02}, {"member": "5 atoms", "note": "Its own record lists doubts.", "r²SCAN+rVV10": 1.59, "RPBE": 1.36, "PBEsol": 1.66}, {"member": "6 atoms", "note": "Its own record lists doubts.", "r²SCAN+rVV10": 1.72, "RPBE": 1.51, "PBEsol": 1.79}], "agreement": {"margin": 0.05, "all methods": {"on_each_member's_sign": {"agree": 5, "disagree": 0}, "on_each_pair's_order": {"agree": 9, "disagree": 0, "too_close_to_tell": 1}}, "RPBE against r²SCAN+rVV10": {"on_each_member's_sign": {"agree": 5, "disagree": 0}, "on_each_pair's_order": {"agree": 9, "disagree": 0, "too_close_to_tell": 1}, "mean_difference": -0.208, "mean_absolute_difference_as_percent_of_the_mean_size": 16.6, "mean_absolute_difference_in_changes_between_members_as_percent_of_their_mean_size": 27.1}, "PBEsol against r²SCAN+rVV10": {"on_each_member's_sign": {"agree": 5, "disagree": 0}, "on_each_pair's_order": {"agree": 10, "disagree": 0}, "mean_difference": 0.058, "mean_absolute_difference_as_percent_of_the_mean_size": 4.6, "mean_absolute_difference_in_changes_between_members_as_percent_of_their_mean_size": 8.0}}}, {"quantity": "energy per atom over the bulk metal, in eV", "methods_and_checks": ["Slab DFT in our DFT code, on the lowest flat and heaped clusters that a search with learned potentials and DFT found. Each semilocal method relaxed those, and any hybrid's or VASP's values are single points. A positive binding is a gain. One that breaks or much stretches a bond of the slab counts as reacted, and is used only where no other was found, or where most clusters react. A cluster is heaped if an atom sits on top of others, or stands over 1.2 Å above one and clearly further from the slab, so an upright one counts. Any other is called flat, and can be tilted, puckered or even three-dimensional. Either may be a saddle. This method missed our own marks against measurements. In r²SCAN+rVV10, dimers' binding on metals had a median error of 47% (0.09 eV; always guessing the measured median gives 34%), too strong in 6 of 14, with the right sign in 10 of 11 changes over 0.1 eV. Lone atoms' binding, nearly all on metals, had a median error of 26% (0.53 eV; always guessing the measured median gives 15%), too strong in 21 of 26, with the right sign in 48 of 62 changes over 0.1 eV. Whether the flat cluster of six is the lower gave the observed wetting in 50 of 59 pairs, and wrongly said 'wets' in 9 and 'does not wet' in 0, while guessing that metals alone are wetted gets 50. No nitride, silica or passivated face was among these. The search can miss a form's lowest cluster, and the slab, its mesh or a sheet's cell can be too small. A search of twice the effort from another seed, on 25 random pairs whose surface mostly stays intact, ended over 0.1 eV lower for 8 of 129 structures and as much higher for 1 (by at most 1.2 eV, or 11% of that one's binding against free atoms). It found 6 forms that the first hadn't, and missed 3. With a denser mesh (and a metal one layer thicker) or a wider sheet, the binding per atom of 12 clusters of four against free atoms moved by at most 0.09 eV (2%). Heaped less flat moved by at most 0.11 eV (10% of its mean size), but for one case whose new search missed the lowest heap, by 2.0 eV."], "members": [{"member": "2 atoms", "r²SCAN+rVV10": 1.78, "RPBE": 1.47, "PBEsol": 1.81}, {"member": "3 atoms", "r²SCAN+rVV10": 1.51, "RPBE": 1.23, "PBEsol": 1.55}, {"member": "4 atoms", "note": "Its own record lists doubts.", "r²SCAN+rVV10": 1.42, "RPBE": 1.22, "PBEsol": 1.47}, {"member": "5 atoms", "note": "Its own record lists doubts.", "r²SCAN+rVV10": 1.25, "RPBE": 1.06, "PBEsol": 1.29}, {"member": "6 atoms", "note": "Its own record lists doubts.", "r²SCAN+rVV10": 1.12, "RPBE": 0.94, "PBEsol": 1.15}], "agreement": {"margin": 0.04, "all methods": {"on_each_member's_sign": {"agree": 5, "disagree": 0}, "on_each_pair's_order": {"agree": 9, "disagree": 0, "too_close_to_tell": 1}}, "RPBE against r²SCAN+rVV10": {"on_each_member's_sign": {"agree": 5, "disagree": 0}, "on_each_pair's_order": {"agree": 9, "disagree": 0, "too_close_to_tell": 1}, "mean_difference": -0.232, "mean_absolute_difference_as_percent_of_the_mean_size": 16.4, "mean_absolute_difference_in_changes_between_members_as_percent_of_their_mean_size": 22.2}, "PBEsol against r²SCAN+rVV10": {"on_each_member's_sign": {"agree": 5, "disagree": 0}, "on_each_pair's_order": {"agree": 10, "disagree": 0}, "mean_difference": 0.038, "mean_absolute_difference_as_percent_of_the_mean_size": 2.7, "mean_absolute_difference_in_changes_between_members_as_percent_of_their_mean_size": 3.2}}}]}